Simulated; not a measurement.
{"subject": "Diffusion of B as an interstitial along the (112)[1-10] symmetric tilt boundary of WSi2 (C11b)", "series": ["Interstitials diffusing along the (112)[1-10] symmetric tilt boundary of WSi2 (C11b), in which the moving element changes", "Diffusion of B as an interstitial along grain boundaries of WSi2 (C11b), in which the boundary changes"], "method": "Plane-wave PAW r²SCAN, at a cutoff of 330 eV, with no spin–orbit coupling, zero-point energy, tunnelling or entropy. The periodic cell has 168 sites and one defect, 9.1 Å from its images. Its size is fixed, as are the atoms at its second boundary, 14.1 Å away. The perfect crystal's cell has 81 sites, and meshes that are about as dense. The perfect crystal's lowest form was also relaxed in r²SCAN in a cell of 432 sites. That changes its lowest energy by -0.40 eV in r²SCAN, -0.30 eV in PBEsol and -0.27 eV in RPBE, and the segregation energies count from there. The perfect crystal's barriers are still the smaller cell's. A learned potential proposed the defect's forms and the hops between them, some of several atoms at once, within about 4.5 Å of the boundary. An optimiser of ours then relaxed on r²SCAN's forces the forms that might be lowest, and the forms and saddles of the lowest routes, aiming at 0.03 eV/Å, on 5 k-points and with a Gaussian smearing of 0.25 eV. Those runs had no spin. Hops in which atoms pass from site to site in a ring round the cell, or that take an antisite about half its width from the rest of the defect, were left out. Each relaxed hop was traced from end to end, in steps that move no atom by more than about 1 Å, so a short one may have no points but its ends and its top. No frequencies were calculated. Each energy is a single point on 24 k-points, with a search for lower electronic states, extrapolated from a smearing of 0.15 eV. There the program solves a few k-points and interpolates to the rest, and the search's trials take a coarser mesh. The other methods are such single points on r²SCAN's deciding structures, on 24 k-points, scaled to their own volume of WSi2: PBEsol (330 eV, lengths × 0.9988) and RPBE (330 eV, lengths × 1.011). Lengths, charges and moments are r²SCAN's. A route is a chain of hops that carries B on without end, at least partly along the named direction, and its migration barrier is its highest point over that defect's lowest form. Each migration barrier counts from the lowest state in its own cell, so where the boundary binds the mover it can have a higher one than the crystal and still carry more.", "known_errors": "In random cases without a gap, a second search, twice as hard and on another potential, changed the easiest direction's value by 0.03 eV on average (2% of the mean value), and by over 0.1 eV in 4 of 32, and the other direction's by 0.02 eV on average (1% of the mean value), and by over 0.1 eV in 3 of 32. In tests, mostly of metals' grain boundaries, a new search in a cell of about twice the area changed the easiest direction's value by 0.15 eV on average (8% of the mean value), and by over 0.1 eV in 7 of 12, and the other direction's by 0.13 eV on average (6% of the mean value), and by over 0.1 eV in 3 of 11. One ordered boundary or interface at 0 K isn't a real one, which is more disordered and has many routes. In MoSi2 and WSi2 a defect's energy can converge slowly with the cell's size. So a weak binding's sign may differ at a lower coverage. ", "lab_check": "Too few measurements could be compared to pass or fail our migration barriers in conducting compounds. The mean error of r²SCAN was 1.56 eV for 3 loosely measured activation energies of guests in films of TiN (205% of their size, with all of ours too high). Such measurements disagree widely, and a film may have open gaps between its grains.", "clean_boundary": {"method": "r²SCAN", "crystal": "C11b", "disorientation_deg": 60.27, "energy_J_m2": 1.663, "excess_volume_A": 0.39, "work_of_separation_J_m2": 3.43, "roomiest_hole_radius_A": 2.3, "roomiest_hole_radius_in_the_bulk_A": 1.74, "repeat_in_coincidence_cells": 1, "found_by": "A search of 8,055 trials on interatomic potentials, ranked by the learned PET-MAD, varied the grains' slide, the boundary's number of atoms and its repeat, at the crystal's composition. r²SCAN relaxed the lowest candidates, and this is the lowest of those that ended soundly, or the simplest that ties with it. Another form lies within 3% of its energy."}, "doubts": ["Some of these results are doubtful; see the notes after them."], "in_the_perfect_crystal": [{"defect": "B as an interstitial", "searched": {"PET-MAD": {"starts": 30, "forms": 3, "paths": 25}, "r²SCAN": {"forms": 2, "paths": 1}}, "forms": [{"form": "A", "B": {"neighbours_A": {"Si": [1.99, 1.99, 1.99, 1.99], "W": [2.49, 2.49, 2.49, 2.49]}, "next_atom_beyond_those_A": 3.63, "Voronoi_volume_A3": 8.9, "Bader_charge_e": -2.38}, "over_the_lowest_form_eV": {"r²SCAN": 0.0}}, {"form": "B", "B": {"neighbours_A": {"W": [1.93, 1.93], "Si": [2.1, 2.1, 2.11, 2.11]}, "next_atom_beyond_those_A": 3.1, "Voronoi_volume_A3": 8.6, "Bader_charge_e": -1.87}, "over_the_lowest_form_eV": {"r²SCAN": 1.1}}], "main_hops": [{"hop": 1, "between_forms": ["A", "B"], "atoms_that_move_A": [["B", 1.95]], "B_at_the_top": {"neighbours_A": {"Si": [1.94, 1.95], "W": [2.05, 2.05]}, "next_atom_beyond_those_A": 2.45, "Voronoi_volume_A3": 9.1, "Bader_charge_e": -1.69}, "top_over_its_two_ends_eV": {"r²SCAN": [1.72, 0.62]}, "top_over_the_lowest_form_eV": {"r²SCAN": 1.72}}], "lowest_route_in_any_direction": {"hops_in_a_repeat": 4, "repeat_A": 7.8, "highest_hop": 1, "migration_barrier_eV": {"r²SCAN": 1.72, "PBEsol": 1.54, "RPBE": 1.38}}}], "at_the_boundary": [{"defect": "B as an interstitial", "searched": {"PET-MAD": {"starts": 57, "forms": 32, "paths": 559}, "r²SCAN": {"forms": 9, "paths": 8, "further_tops_looked_at": 14}}, "forms": [{"form": "A", "B": {"height_A": 0.0, "neighbours_A": {"W": [2.17, 2.17, 2.31, 2.32], "Si": [2.26, 2.26]}, "next_atom_beyond_those_A": 2.88, "Voronoi_volume_A3": 11.3}, "over_the_lowest_form_eV": {"r²SCAN": 0.0}}, {"form": "B", "B": {"height_A": 1.27, "neighbours_A": {"Si": [2.0, 2.09, 2.11, 2.27, 2.54], "W": [2.42, 2.46, 2.47]}, "next_atom_beyond_those_A": 3.26, "Voronoi_volume_A3": 10.4}, "antisites": ["B on Si"], "atoms_between_sites": ["Si", "Si"], "host_atoms_well_off_their_sites": 2, "over_the_lowest_form_eV": {"r²SCAN": 0.6}}, {"form": "C", "B": {"height_A": 0.0, "neighbours_A": {"Si": [1.97, 2.0, 2.0]}, "next_atom_beyond_those_A": 2.5, "Voronoi_volume_A3": 11.4}, "atoms_between_sites": ["B", "Si", "Si"], "host_atoms_well_off_their_sites": 2, "over_the_lowest_form_eV": {"r²SCAN": 1.07}}, {"form": "D", "B": {"height_A": 0.14, "neighbours_A": {"Si": [1.98, 2.26], "W": [2.26, 2.33, 2.44, 2.54]}, "next_atom_beyond_those_A": 3.34, "Voronoi_volume_A3": 13.4}, "atoms_between_sites": ["B", "Si"], "host_atoms_well_off_their_sites": 1, "over_the_lowest_form_eV": {"r²SCAN": 1.33}}, {"form": "E", "B": {"height_A": 0.06, "neighbours_A": {"Si": [2.01, 2.03, 2.09]}, "next_atom_beyond_those_A": 2.4, "Voronoi_volume_A3": 12.1}, "atoms_between_sites": ["B", "Si"], "host_atoms_well_off_their_sites": 1, "over_the_lowest_form_eV": {"r²SCAN": 1.47}}, {"form": "F", "B": {"height_A": 1.82, "neighbours_A": {"Si": [2.09, 2.19, 2.51, 2.72], "W": [2.26, 2.32, 2.57, 2.69]}, "next_atom_beyond_those_A": 3.14, "Voronoi_volume_A3": 12.1}, "antisites": ["B on Si"], "atoms_between_sites": ["Si"], "host_atoms_well_off_their_sites": 1, "over_the_lowest_form_eV": {"r²SCAN": 2.08}}], "main_hops": [{"hop": 1, "between_forms": ["C", "B"], "atoms_that_move_A": [["B", 1.74]], "B_at_the_top": {"height_A": 0.56, "neighbours_A": {"Si": [1.93, 1.95, 2.06, 2.45], "W": [2.24, 2.52]}, "next_atom_beyond_those_A": 3.05, "Voronoi_volume_A3": 11.0}, "top_over_its_two_ends_eV": {"r²SCAN": [0.32, 0.79]}, "top_over_the_lowest_form_eV": {"r²SCAN": 1.39}}, {"hop": 2, "between_forms": ["D", "B"], "atoms_that_move_A": [["Si", 1.91], ["B", 1.77]], "B_at_the_top": {"height_A": 0.67, "neighbours_A": {"Si": [1.98, 2.16], "W": [2.18, 2.44, 2.44]}, "next_atom_beyond_those_A": 2.84, "Voronoi_volume_A3": 13.0}, "top_over_its_two_ends_eV": {"r²SCAN": [0.23, 0.96]}, "top_over_the_lowest_form_eV": {"r²SCAN": 1.56}}, {"hop": 3, "between_forms": ["E", "C"], "atoms_that_move_A": [["Si", 1.46], ["Si", 0.95]], "Si_at_the_top": {"height_A": 0.4, "neighbours_A": {"B": [1.93]}, "next_atom_beyond_those_A": 2.38, "Voronoi_volume_A3": 14.4}, "top_over_its_two_ends_eV": {"r²SCAN": [0.19, 0.59]}, "top_over_the_lowest_form_eV": {"r²SCAN": 1.65}}, {"hop": 4, "between_forms": ["A", "E"], "atoms_that_move_A": [["Si", 2.31], ["B", 1.58]], "B_at_the_top": {"height_A": 0.1, "neighbours_A": {"Si": [2.05, 2.14, 2.15, 2.2]}, "next_atom_beyond_those_A": 2.55, "Voronoi_volume_A3": 12.3}, "top_over_its_two_ends_eV": {"r²SCAN": [2.04, 0.57]}, "top_over_the_lowest_form_eV": {"r²SCAN": 2.04}}, {"hop": 5, "between_forms": ["A", "F"], "atoms_that_move_A": [["B", 3.02], ["Si", 1.65]], "B_at_the_top": {"height_A": 1.16, "neighbours_A": {"Si": [2.11, 2.14], "W": [2.25]}, "next_atom_beyond_those_A": 2.51, "Voronoi_volume_A3": 13.0}, "top_over_its_two_ends_eV": {"r²SCAN": [2.32, 0.24]}, "top_over_the_lowest_form_eV": {"r²SCAN": 2.32}}, {"hop": 6, "between_forms": ["F", "F"], "atoms_that_move_A": [["Si", 2.35]], "Si_at_the_top": {"height_A": 0.72, "neighbours_A": {"B": [1.83]}, "next_atom_beyond_those_A": 2.33, "Voronoi_volume_A3": 13.1, "Bader_charge_e": 0.64}, "top_over_its_two_ends_eV": {"r²SCAN": [0.65, 0.65]}, "top_over_the_lowest_form_eV": {"r²SCAN": 2.73}}], "lowest_route_along_[1-10]": {"hops_in_a_repeat": 3, "repeat_A": {"[1-10]": 4.54, "[11-1]": 0.0}, "highest_hop": 6, "migration_barrier_eV": {"r²SCAN": 2.73, "PBEsol": 2.8, "RPBE": 2.51}}, "lowest_route_along_[11-1]": {"hops_in_a_repeat": 5, "repeat_A": {"[1-10]": 0.0, "[11-1]": 4.51}, "highest_hop": 4, "migration_barrier_eV": {"r²SCAN": 2.04, "PBEsol": 2.12, "RPBE": 2.01}}}], "result": {"in the perfect crystal": {"migration_barrier_eV": {"r²SCAN": 1.72, "PBEsol": 1.54, "RPBE": 1.38}}, "along [1-10]": {"migration_barrier_eV": {"r²SCAN": 2.73, "PBEsol": 2.8, "RPBE": 2.51}}, "along [11-1]": {"migration_barrier_eV": {"r²SCAN": 2.04, "PBEsol": 2.12, "RPBE": 2.01}}, "segregation_energy_eV_negative_if_bound": {"r²SCAN": -1.86, "PBEsol": -1.99, "RPBE": -1.88}, "easiest_top_over_the_lowest_state_in_the_perfect_crystal_eV": {"r²SCAN": 0.18, "PBEsol": 0.13, "RPBE": 0.13}, "easiest_direction_less_the_perfect_crystal_eV": {"r²SCAN": 0.31, "PBEsol": 0.58, "RPBE": 0.62}, "agreement": "The methods agree on the sign. In r²SCAN, PBEsol and RPBE the migration barrier is higher along the boundary. They span 0.31 eV, or 50% of the largest.", "with_the_segregation_energy_counted": {"about": "That difference plus the segregation energy is the change in the activation energy of the flux that this defect carries, while it's dilute and in equilibrium with the perfect crystal. A strongly bound one soon fills its sites, and then gains less. Another defect may carry more.", "easiest_direction_less_the_perfect_crystal_eV": {"r²SCAN": -1.54, "PBEsol": -1.41, "RPBE": -1.26}, "agreement": "The methods agree on the sign. In r²SCAN, PBEsol and RPBE that flux has a lower activation energy along the boundary. They span 0.28 eV, or 18% of the largest."}, "log10_rates": {"about": "The common logarithm of (kT/h) exp(−E/kT), per second, with that migration barrier as E. The prefactor is assumed, and entropies and correlation are left out, so it may be off by a few powers of ten. It's for a defect that is already there.", "at_100_C": {"easiest direction": {"r²SCAN": -14.7, "PBEsol": -15.7, "RPBE": -14.3, "spread": 1.4}, "perfect crystal": {"r²SCAN": -10.3, "PBEsol": -7.9, "RPBE": -5.7, "spread": 4.6}}, "at_400_C": {"easiest direction": {"r²SCAN": -2.1, "PBEsol": -2.7, "RPBE": -1.9, "spread": 0.8}, "perfect crystal": {"r²SCAN": 0.3, "PBEsol": 1.6, "RPBE": 2.8, "spread": 2.5}}}}, "structures": {"of": "B as an interstitial, at the boundary, relaxed in r²SCAN", "cell_A": [[9.0838, 0.0, 0.0], [4.5419, 9.0292, 0.0], [0.0, 0.0, 28.2656]], "boundary_at_z_A": 14.13, "symbols": "W Si Si Si Si W Si Si Si Si W Si Si Si Si W Si Si Si Si W Si Si W Si Si W Si Si W Si Si W Si Si W Si Si W Si Si W Si Si W Si Si W Si Si W Si Si W Si Si W W Si Si W Si Si W Si Si W Si Si W Si Si W Si Si W Si Si W Si Si W Si Si W Si Si W Si Si W Si Si W W Si Si W Si Si W Si Si W Si Si W Si Si W Si Si W Si Si W Si Si W Si Si W Si Si W Si Si W Si Si W W Si Si W Si Si W Si Si W Si Si W Si Si W Si Si W Si Si W Si Si W Si Si W Si Si W Si Si W Si Si W B", "lowest_form_A": [[1.14, 0.5, 0.0], [3.41, 3.99, 1.12], [1.14, 2.72, 1.34], [1.14, 2.72, 26.92], [3.41, 3.99, 27.15], [5.68, 0.5, 0.0], [7.95, 3.99, 1.12], [5.68, 2.72, 1.34], [5.68, 2.72, 26.92], [7.95, 3.99, 27.15], [5.68, 5.01, 0.0], [7.95, 8.51, 1.12], [5.68, 7.23, 1.34], [5.68, 7.23, 26.92], [7.95, 8.51, 27.15], [10.22, 5.01, 0.0], [12.49, 8.51, 1.12], [10.22, 7.23, 1.34], [10.22, 7.23, 26.92], [12.49, 8.51, 27.15], [3.41, 1.68, 2.21], [1.14, 0.54, 2.76], [3.41, 3.94, 3.55], [1.14, 2.81, 4.1], [3.41, 1.69, 4.75], [1.14, 0.55, 5.42], [3.4, 3.95, 6.1], [1.14, 2.83, 6.7], [3.41, 1.69, 7.4], [1.14, 0.57, 8.02], [3.41, 3.98, 8.7], [1.13, 2.82, 9.32], [3.39, 1.72, 10.03], [1.13, 0.58, 10.57], [3.42, 3.98, 11.36], [1.13, 2.84, 11.98], [3.45, 1.77, 12.76], [1.14, 0.51, 13.02], [3.3, 3.98, 14.13], [1.14, 0.51, 15.25], [3.45, 1.77, 15.5], [1.14, 2.84, 16.28], [3.42, 3.98, 16.91], [1.14, 0.58, 17.7], [3.39, 1.72, 18.23], [1.14, 2.82, 18.95], [3.41, 3.98, 19.56], [1.14, 0.57, 20.24], [3.41, 1.69, 20.86], [1.14, 2.83, 21.56], [3.41, 3.95, 22.16], [1.14, 0.55, 22.85], [3.41, 1.69, 23.51], [1.14, 2.81, 24.17], [3.41, 3.94, 24.71], [1.14, 0.54, 25.51], [3.41, 1.68, 26.05], [7.95, 1.68, 2.21], [5.68, 0.54, 2.76], [7.95, 3.94, 3.55], [5.68, 2.81, 4.1], [7.95, 1.69, 4.75], [5.68, 0.55, 5.42], [7.95, 3.95, 6.1], [5.68, 2.83, 6.71], [7.95, 1.69, 7.4], [5.68, 0.58, 8.03], [7.94, 3.98, 8.7], [5.68, 2.84, 9.36], [7.96, 1.72, 10.03], [5.68, 0.58, 10.57], [7.94, 3.98, 11.36], [5.68, 2.85, 11.91], [7.91, 1.77, 12.76], [5.68, 0.53, 13.01], [8.05, 3.98, 14.13], [5.68, 0.53, 15.25], [7.91, 1.77, 15.5], [5.68, 2.85, 16.35], [7.94, 3.98, 16.91], [5.68, 0.58, 17.7], [7.96, 1.72, 18.23], [5.68, 2.84, 18.9], [7.94, 3.98, 19.56], [5.68, 0.58, 20.24], [7.95, 1.69, 20.86], [5.68, 2.83, 21.56], [7.95, 3.95, 22.16], [5.68, 0.55, 22.85], [7.95, 1.69, 23.51], [5.68, 2.81, 24.17], [7.95, 3.94, 24.71], [5.68, 0.54, 25.51], [7.95, 1.68, 26.05], [7.95, 6.19, 2.21], [5.68, 5.06, 2.76], [7.95, 8.46, 3.55], [5.68, 7.32, 4.1], [7.95, 6.2, 4.75], [5.68, 5.06, 5.42], [7.95, 8.46, 6.1], [5.68, 7.34, 6.71], [7.95, 6.2, 7.4], [5.68, 5.09, 8.02], [7.95, 8.49, 8.7], [5.68, 7.35, 9.36], [7.95, 6.22, 10.04], [5.68, 5.1, 10.57], [7.94, 8.49, 11.36], [5.68, 7.36, 11.9], [7.94, 6.32, 12.78], [5.67, 5.07, 13.03], [7.94, 8.55, 14.13], [5.68, 5.07, 15.23], [7.94, 6.32, 15.48], [5.68, 7.36, 16.36], [7.94, 8.49, 16.91], [5.68, 5.1, 17.69], [7.95, 6.22, 18.23], [5.68, 7.35, 18.9], [7.95, 8.49, 19.57], [5.68, 5.09, 20.24], [7.95, 6.2, 20.86], [5.68, 7.34, 21.56], [7.95, 8.46, 22.16], [5.68, 5.06, 22.85], [7.95, 6.2, 23.51], [5.68, 7.32, 24.17], [7.95, 8.46, 24.71], [5.68, 5.06, 25.51], [7.95, 6.19, 26.05], [12.49, 6.19, 2.21], [10.22, 5.06, 2.76], [12.49, 8.46, 3.55], [10.22, 7.32, 4.1], [12.49, 6.2, 4.75], [10.22, 5.06, 5.42], [12.49, 8.46, 6.1], [10.22, 7.34, 6.71], [12.49, 6.2, 7.4], [10.22, 5.09, 8.03], [12.49, 8.49, 8.7], [10.22, 7.35, 9.36], [12.48, 6.22, 10.04], [10.22, 5.09, 10.56], [12.49, 8.49, 11.36], [10.22, 7.37, 11.9], [12.5, 6.32, 12.78], [10.22, 5.12, 13.0], [12.5, 8.55, 14.13], [10.22, 5.12, 15.26], [12.5, 6.32, 15.48], [10.22, 7.37, 16.36], [12.49, 8.49, 16.91], [10.22, 5.09, 17.7], [12.48, 6.22, 18.23], [10.22, 7.35, 18.9], [12.49, 8.49, 19.57], [10.22, 5.09, 20.23], [12.49, 6.2, 20.86], [10.22, 7.35, 21.56], [12.49, 8.46, 22.16], [10.22, 5.06, 22.85], [12.49, 6.2, 23.51], [10.22, 7.32, 24.17], [12.49, 8.46, 24.71], [10.22, 5.06, 25.51], [12.49, 6.19, 26.05], [1.14, 3.17, 14.13]], "top_of_the_easiest_route_A": [[1.14, 0.5, 0.0], [3.41, 3.99, 1.12], [1.14, 2.72, 1.34], [1.14, 2.72, 26.92], [3.41, 3.99, 27.15], [5.68, 0.5, 0.0], [7.95, 3.99, 1.12], [5.68, 2.72, 1.34], [5.68, 2.72, 26.92], [7.95, 3.99, 27.15], [5.68, 5.01, 0.0], [7.95, 8.51, 1.12], [5.68, 7.23, 1.34], [5.68, 7.23, 26.92], [7.95, 8.51, 27.15], [10.22, 5.01, 0.0], [12.49, 8.51, 1.12], [10.22, 7.23, 1.34], [10.22, 7.23, 26.92], [12.49, 8.51, 27.15], [3.4, 1.68, 2.21], [1.13, 0.55, 2.76], [3.4, 3.95, 3.55], [1.13, 2.82, 4.1], [3.4, 1.7, 4.75], [1.12, 0.56, 5.42], [3.39, 3.96, 6.11], [1.12, 2.85, 6.71], [3.39, 1.71, 7.4], [1.12, 0.59, 8.03], [3.39, 3.99, 8.7], [1.11, 2.86, 9.36], [3.38, 1.74, 10.04], [1.16, 0.6, 10.56], [3.37, 4.02, 11.38], [1.09, 2.89, 11.92], [3.49, 1.77, 12.67], [0.62, 0.72, 12.87], [3.4, 4.02, 14.13], [1.25, -0.46, 14.56], [3.51, 1.73, 15.65], [1.18, 2.83, 16.27], [3.43, 3.97, 16.9], [1.14, 0.55, 17.56], [3.42, 1.69, 18.23], [1.16, 2.79, 18.87], [3.42, 3.94, 19.56], [1.15, 0.56, 20.23], [3.42, 1.67, 20.87], [1.15, 2.81, 21.54], [3.42, 3.93, 22.16], [1.14, 0.54, 22.84], [3.41, 1.68, 23.51], [1.14, 2.8, 24.17], [3.41, 3.94, 24.71], [1.14, 0.54, 25.5], [3.41, 1.67, 26.06], [7.94, 1.68, 2.21], [5.67, 0.55, 2.76], [7.94, 3.95, 3.56], [5.67, 2.82, 4.1], [7.94, 1.7, 4.76], [5.67, 0.56, 5.42], [7.94, 3.96, 6.11], [5.66, 2.85, 6.71], [7.93, 1.71, 7.41], [5.66, 0.59, 8.02], [7.93, 4.0, 8.7], [5.66, 2.86, 9.36], [7.93, 1.74, 10.03], [5.66, 0.59, 10.55], [7.94, 4.02, 11.35], [5.64, 2.89, 11.9], [7.75, 1.91, 12.81], [5.68, 0.54, 12.99], [7.93, 4.04, 14.12], [5.74, 0.52, 15.29], [8.01, 1.76, 15.5], [5.72, 2.82, 16.38], [7.99, 3.95, 16.9], [5.71, 0.54, 17.71], [7.97, 1.69, 18.23], [5.7, 2.8, 18.92], [7.97, 3.94, 19.56], [5.69, 0.55, 20.25], [7.96, 1.67, 20.86], [5.69, 2.81, 21.56], [7.96, 3.93, 22.16], [5.69, 0.53, 22.85], [7.96, 1.68, 23.51], [5.68, 2.8, 24.17], [7.96, 3.94, 24.71], [5.68, 0.54, 25.51], [7.95, 1.67, 26.06], [7.94, 6.2, 2.21], [5.67, 5.06, 2.76], [7.94, 8.47, 3.56], [5.67, 7.33, 4.1], [7.94, 6.21, 4.76], [5.67, 5.08, 5.42], [7.94, 8.48, 6.11], [5.66, 7.36, 6.71], [7.93, 6.22, 7.41], [5.66, 5.11, 8.03], [7.93, 8.51, 8.71], [5.66, 7.37, 9.37], [7.92, 6.26, 10.04], [5.66, 5.14, 10.58], [7.93, 8.51, 11.38], [5.66, 7.42, 11.98], [7.96, 6.34, 12.8], [5.67, 5.08, 13.04], [8.21, 8.53, 14.15], [5.67, 5.01, 15.29], [7.99, 6.3, 15.51], [5.68, 7.24, 16.46], [7.96, 8.46, 16.91], [5.7, 5.04, 17.72], [7.97, 6.2, 18.24], [5.69, 7.33, 18.96], [7.96, 8.47, 19.56], [5.69, 5.06, 20.26], [7.96, 6.18, 20.86], [5.69, 7.33, 21.56], [7.96, 8.45, 22.17], [5.69, 5.05, 22.85], [7.96, 6.19, 23.51], [5.68, 7.31, 24.17], [7.96, 8.45, 24.71], [5.68, 5.05, 25.51], [7.95, 6.19, 26.06], [12.48, 6.2, 2.21], [10.21, 5.06, 2.76], [12.48, 8.47, 3.56], [10.21, 7.33, 4.1], [12.48, 6.21, 4.76], [10.21, 5.08, 5.42], [12.48, 8.48, 6.1], [10.21, 7.36, 6.71], [12.48, 6.22, 7.41], [10.2, 5.11, 8.03], [12.48, 8.51, 8.7], [10.2, 7.36, 9.36], [12.48, 6.25, 10.04], [10.19, 5.12, 10.57], [12.44, 8.49, 11.32], [10.21, 7.37, 11.9], [12.45, 6.3, 12.8], [10.2, 5.08, 13.02], [12.34, 8.52, 14.1], [10.22, 5.04, 15.25], [12.48, 6.28, 15.5], [10.24, 7.33, 16.35], [12.52, 8.47, 16.9], [10.24, 5.05, 17.69], [12.5, 6.2, 18.24], [10.24, 7.32, 18.91], [12.51, 8.47, 19.56], [10.23, 5.06, 20.24], [12.5, 6.19, 20.86], [10.23, 7.32, 21.55], [12.5, 8.45, 22.16], [10.23, 5.05, 22.84], [12.5, 6.19, 23.51], [10.23, 7.31, 24.17], [12.5, 8.45, 24.71], [10.22, 5.05, 25.5], [12.5, 6.19, 26.06], [2.04, 1.57, 14.23]]}, "notes_on_the_results": {"doubts": ["For B as an interstitial, at the boundary: its route along [1-10] passes a form with an atom on another element's site, and such routes weren't sought systematically.", "For B as an interstitial, at the boundary: its route along [11-1] passes a form with an atom on another element's site, and such routes weren't sought systematically."]}, "run_times": ["search for forms and paths on the learned potential PET-MAD (169 atoms): 6,885 s on 16 vCPUs (AMD EPYC).", "r²SCAN relaxations of forms, paths and saddles in the DFT code, 27 runs (82 to 169 atoms): 177 to 2,740 s each on 8 vCPUs (AMD EPYC, Intel Xeon).", "search for forms and paths on the learned potential PET-MAD, 10 runs (82 to 169 atoms): 26 to 1,577 s each on 8 vCPUs (AMD EPYC, Intel Xeon).", "r²SCAN single point, with a search for lower electronic states, in the DFT code, 12 runs (169 atoms): 322 to 1,301 s each on 16 vCPUs (AMD EPYC, AMD EPYC 9755, Intel Xeon, Intel Xeon 6975P-C).", "PBEsol stresses of the perfect crystal, for its lattice, in the DFT code (3 atoms): 22 s on 16 vCPUs (AMD EPYC).", "PBEsol single point, with a search for lower electronic states, in the DFT code, 5 runs (169 to 433 atoms): 20 to 45 s each on one H100.", "RPBE stresses of the perfect crystal, for its lattice, in the DFT code (3 atoms): 25 s on 16 vCPUs (AMD EPYC).", "RPBE single point, with a search for lower electronic states, in the DFT code, 5 runs (169 to 433 atoms): 22 to 31 s each on one H100.", "r²SCAN single point, with a search for lower electronic states, in the DFT code (168 atoms): 41 s on one H200.", "PBEsol single point, with a search for lower electronic states, in the DFT code (168 atoms): 23 s on one H200.", "RPBE single point, with a search for lower electronic states, in the DFT code (168 atoms): 29 s on one H200.", "r²SCAN single point, with a search for lower electronic states, in the DFT code, 5 runs (81 to 82 atoms): 194 to 335 s each on 8 vCPUs (AMD EPYC, AMD EPYC 9755).", "PBEsol single point, with a search for lower electronic states, in the DFT code, 4 runs (81 to 82 atoms): 87 to 124 s each on 8 vCPUs (AMD EPYC, AMD EPYC 9755, Intel Xeon).", "RPBE single point, with a search for lower electronic states, in the DFT code, 4 runs (81 to 82 atoms): 109 to 230 s each on 8 vCPUs (AMD EPYC, Intel Xeon).", "r²SCAN relaxation (82 atoms): 47 s on 8 vCPUs (AMD EPYC).", "r²SCAN relaxation (433 atoms): 16 s on one H100.", "r²SCAN single point, with a search for lower electronic states, in the DFT code, 2 runs (432 to 433 atoms): 51 to 52 s each on one H100."]}